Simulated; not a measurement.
{"material": "C2/m Ca₃V₂O₈(100) on C2/c Ta₂O₅(100)", "family": "junctions of semiconductors and insulators", "design": {"substrate": "Ta2O5", "film": "Ca3V2O8", "fit": 1}, "method": "One abrupt interface between two stoichiometric slabs in vacuum, at 0 K, with the film strained to the substrate. Indices are on the axes of each space group's standard setting. Each crystal was relaxed beforehand in r²SCAN+rVV10 in VASP. The learned potential PET-MAD ranked its faces and endings, and with D3 chose the arrangement, and but for magnetic metals and some other magnets set the film's thinning and inner displacements and each slab's far face, which DFT holds as they are. r²SCAN+rVV10 in our DFT code (PAW, 480 eV, dipole correction) relaxed up to 6 Å on each side of the interface, and the same atoms of each slab alone, for up to three pairs of endings. The values are those of the pair with the highest work of separation less the cost of its two cuts, which is the potential's less what the bare slabs gain in DFT. Band edges are those of the unstrained bulk crystals in HSE06, plus any spin–orbit shift from r²SCAN in VASP, lined up by the atoms' potentials in each slab's middle, and followed to the interface along any field there.", "check_against_measurements": {"summary": "The valence offsets were compared with published measurements on 103 pairs, whatever face was measured, and the conduction offsets on 40, many of them derived from measured gaps. They were 0.91 and 0.93 eV off (root mean square). Half of the valence offsets were within 0.38 eV, but 19 missed by over 1 eV, and the worst by 3.9 eV. Sorted afterwards, those with a face that is said to be made neutral by a partly filled plane, or with a warning of a field, did no better than predicting no change, and those with a gap of over 6 eV were about 1.2 eV off. The work and the dipole are unchecked. About a fifth of the library was added after this comparison: most of its magnets, ordered alloys and semimetals, every crystal of over 24 atoms, and those with Pr, Nd or a noble gas.", "properties": {"valence offset": {"bar": "missed, with a mean error in a change of 0.92 eV, against a bar of 0.35 and 1.76 for predicting no change", "least_change_taken_as_resolved": "0.95 eV"}, "conduction offset": {"bar": "missed, with a mean error in a change of 0.70 eV, against a bar of 0.35 and 1.42 for predicting no change", "least_change_taken_as_resolved": "0.95 eV"}}}, "known_limit": "Our DFT code often warns that a k-mesh, which is shifted off Γ, lacks the crystal's symmetry. For 107 bulk crystals with that warning, the HSE06 gaps were within 0.1 eV of VASP's. Its effect on the slabs is untested.", "warnings": ["This is the B form of Ta₂O₅, which is made under pressure, and not the form of usual films.", "Nothing tests how far the two crystals would react in time, or whether this interface could be grown. Other faces, endings or oxygen contents can give very different values."], "caution": "Some of these results are doubtful; see the notes after them.", "substrate": {"formula": "Ta2O5", "space_group": "C2/c", "lattice_lengths_A": [12.798, 4.838, 5.511], "face": "(100)", "cells_in_the_ending": 1, "outer_planes_before_relaxing": "O₂, Ta₂ at 0.8 Å, O₂ at 1.2 Å, O₂ at 2.5 Å", "on_the_relaxed_bare_face": "each element's outermost atom lies at a depth of 0.0 Å for O and 0.9 Å for Ta", "hse06_gap_eV": 4.69, "r2scan_rvv10_gap_without_spin_orbit_coupling_eV": 3.68, "spin_orbit_coupling_included": true, "bare_ionisation_energy_eV": 8.85, "bare_electron_affinity_eV": 4.17}, "film": {"formula": "Ca3V2O8", "space_group": "C2/m", "lattice_lengths_A": [9.512, 5.483, 7.035], "face": "(100)", "cells_in_the_ending": 1, "outer_planes_before_relaxing": "O, CaO at 0.4 Å, V at 1.2 Å, CaO₂ at 1.9 Å (the cut goes through a plane of O₂, and leaves it partly filled, with O)", "on_the_relaxed_bare_face": "each element's outermost atom lies at a depth of 0.0 Å for O, 0.9 Å for Ca and 1.2 Å for V", "note": "The lattice lengths are the unstrained crystal's, and the bare levels the strained film's.", "hse06_gap_eV": 5.0, "r2scan_rvv10_gap_without_spin_orbit_coupling_eV": 3.83, "spin_orbit_coupling_included": false, "bare_ionisation_energy_eV": 7.81, "bare_electron_affinity_eV": 2.81}, "fit": "2 cells of Ca₃V₂O₈(100) on 3 of Ta₂O₅(100), with [010] along [001], in 80.0 Å² and 256 atoms; the film is strained by +3.1% and +0.5% in the plane and −2.1% along its normal", "values": {"valence_offset_eV": 0.2, "conduction_offset_eV": 0.52, "work_of_separation_J_per_m2": 1.1, "shortest_distance_across_A": 1.98, "interface_dipole_eV": -0.84, "alignment": "staggered (type II), with the lower conduction edge in Ta₂O₅ and the higher valence edge in Ca₃V₂O₈"}, "standard_errors": {}, "definitions": {"valence_offset_eV": "The film's valence edge less the substrate's.", "conduction_offset_eV": "The film's conduction edge less the substrate's.", "work_of_separation_J_per_m2": "The energy to part the interface into two relaxed slabs, with the film still strained.", "shortest_distance_across_A": "The shortest distance between an atom of the substrate and one of the film.", "interface_dipole_eV": "How far joining raises the film's levels against the substrate's, from where a common vacuum level puts them."}, "search": ["the learned potential PET-MAD, with D3's dispersion, relaxed 32 placings, and has a work of separation of 1.05 J/m² for this one", "Ta₂O₅ ends, before relaxing and in one cell of its face, in O₂, Ta₂ at 0.8 Å, O₂ at 1.2 Å, O₂ at 2.5 Å", "Ca₃V₂O₈ ends, before relaxing and in one cell of its face, in O, CaO at 0.4 Å, V at 1.2 Å, CaO₂ at 1.9 Å (the cut goes through a plane of O₂, and leaves it partly filled, with O)"], "other_endings": [], "bonding": "shortest distance across 1.98 Å (O–Ta, the film's atom first); contacts within 1.17 times their covalent radii and 0.7 Å of both atoms' shortest: O–Ta 3.8 per nm² at 1.98–2.08 Å, V–O 2.5 per nm² at 2.17–2.39 Å, Ca–O 8.8 per nm² at 2.29–2.69 Å", "structure": {"cell_A": [[0.0, 5.511, 0.0], [-14.513, 0.0, 0.0], [0.0, 0.0, 53.76]], "symbols": "O O Ta Ta O O O O O O Ta Ta O O O O Ta Ta O O O O O O Ta Ta O O O O Ta Ta O O O O O O Ta Ta O O O O Ta Ta O O O O O O Ta Ta O O O O Ta Ta O O O O O O Ta Ta O O O O Ta Ta O O O O O O Ta Ta O O O O Ta Ta O O O O O O Ta Ta O O O O Ta Ta O O O O O O Ta Ta O O O O Ta Ta O O O O O O Ta Ta O O O Ca O V O O Ca O O V O Ca O O Ca O V O O Ca O O V O Ca O O Ca O V O O Ca O O V O Ca O O Ca O V O O Ca O O V O Ca O O Ca O V O O Ca O O V O Ca O O Ca O V O O Ca O O V O Ca O O Ca O V O O Ca O O V O Ca O O Ca O V O O Ca O O V O Ca O O Ca O V O O Ca O O V O Ca O O Ca O V O O Ca O O V O Ca O", "substrate_atoms": 126, "positions_from_the_learned_potential_A": [[-9.54, 5.14, 7.07], [-4.99, 2.39, 7.06], [-8.6, 3.65, 7.87], [-5.92, 0.89, 7.87], [-7.41, 2.12, 7.88], [-7.12, 4.88, 7.88], [-5.33, 0.99, 9.67], [-9.18, 3.74, 9.67], [-6.98, 2.86, 11.01], [-7.54, 0.11, 11.01], [-6.03, 1.34, 11.4], [-8.48, 4.09, 11.4], [-5.19, 5.05, 12.21], [-9.33, 2.29, 12.21], [-6.91, 1.22, 13.32], [-7.6, 3.98, 13.32], [-6.07, 4.94, 14.14], [-8.44, 2.19, 14.14], [-5.11, 3.41, 14.52], [-9.4, 0.66, 14.52], [-7.72, 2.55, 15.87], [-6.8, 5.3, 15.87], [-9.4, 4.44, 17.21], [-5.11, 1.68, 17.21], [-8.44, 2.91, 17.6], [-6.07, 0.15, 17.6], [-7.6, 1.12, 18.41], [-6.91, 3.88, 18.41], [-9.33, 2.8, 19.53], [-5.19, 0.05, 19.53], [-8.48, 1.02, 20.29], [-6.03, 3.79, 20.4], [-7.57, 4.99, 20.71], [-6.98, 2.24, 20.73], [-5.49, 4.21, 22.17], [-9.26, 1.33, 22.02], [-7.42, 0.03, 24.17], [-7.22, 2.66, 23.49], [-6.07, 4.07, 24.04], [-8.71, 1.46, 23.78], [-4.63, 2.86, 24.43], [-9.91, 0.14, 24.61], [-4.7, 5.14, 7.07], [-0.15, 2.39, 7.06], [-3.76, 3.65, 7.87], [-1.08, 0.89, 7.87], [-2.57, 2.12, 7.88], [-2.28, 4.88, 7.88], [-0.5, 0.99, 9.67], [-4.35, 3.74, 9.67], [-2.14, 2.86, 11.01], [-2.7, 0.11, 11.01], [-1.19, 1.34, 11.4], [-3.64, 4.09, 11.4], [-0.35, 5.05, 12.21], [-4.49, 2.29, 12.21], [-2.07, 1.22, 13.32], [-2.77, 3.98, 13.32], [-1.23, 4.94, 14.14], [-3.61, 2.19, 14.14], [-0.27, 3.41, 14.52], [-4.56, 0.66, 14.52], [-2.88, 2.55, 15.87], [-1.96, 5.3, 15.87], [-4.56, 4.44, 17.21], [-0.27, 1.68, 17.21], [-3.61, 2.91, 17.6], [-1.23, 0.15, 17.6], [-2.77, 1.12, 18.41], [-2.07, 3.88, 18.41], [-4.5, 2.81, 19.55], [-0.36, 0.03, 19.52], [-3.62, 1.01, 20.3], [-1.16, 3.77, 20.4], [-2.68, 5.0, 20.73], [-2.17, 2.26, 20.74], [-0.57, 4.0, 22.19], [-4.34, 1.31, 22.09], [-2.54, 5.21, 23.83], [-2.13, 2.26, 24.15], [-1.19, 3.97, 24.06], [-3.8, 1.26, 23.86], [-14.06, 2.71, 24.63], [-4.88, 0.08, 24.87], [-14.38, 5.14, 7.07], [-9.82, 2.39, 7.06], [-13.44, 3.65, 7.87], [-10.76, 0.89, 7.87], [-12.24, 2.12, 7.88], [-11.96, 4.88, 7.88], [-10.17, 0.99, 9.67], [-14.02, 3.74, 9.67], [-11.81, 2.86, 11.01], [-12.37, 0.11, 11.01], [-10.87, 1.34, 11.4], [-13.32, 4.09, 11.4], [-10.02, 5.05, 12.21], [-14.17, 2.29, 12.21], [-11.75, 1.22, 13.32], [-12.44, 3.98, 13.32], [-10.91, 4.94, 14.14], [-13.28, 2.19, 14.14], [-9.95, 3.41, 14.52], [-14.24, 0.66, 14.52], [-12.55, 2.55, 15.87], [-11.63, 5.3, 15.87], [-14.24, 4.44, 17.21], [-9.95, 1.68, 17.21], [-13.28, 2.91, 17.6], [-10.91, 0.15, 17.6], [-12.44, 1.12, 18.41], [-11.75, 3.88, 18.41], [-14.18, 2.81, 19.51], [-10.03, 0.04, 19.53], [-13.28, 1.0, 20.24], [-10.83, 3.77, 20.44], [-12.39, 4.97, 20.68], [-11.84, 2.23, 20.73], [-10.23, 4.02, 22.17], [-14.15, 1.38, 21.93], [-12.25, 5.21, 23.3], [-11.72, 2.32, 23.64], [-10.98, 4.05, 24.1], [-13.28, 1.25, 23.56], [-9.44, 2.93, 24.79], [-14.41, 0.02, 24.59], [-0.24, 2.18, 46.7], [-13.99, 0.19, 45.78], [-2.82, 3.11, 45.96], [-1.29, 2.67, 45.47], [-12.22, 1.14, 44.77], [-12.57, 4.02, 44.65], [-3.11, 5.01, 44.45], [-0.8, 4.13, 44.62], [-1.24, 1.28, 44.39], [-12.26, 2.57, 43.82], [-3.53, 2.78, 42.99], [-14.21, 4.84, 42.7], [-13.53, 2.45, 42.65], [-2.12, 5.24, 42.31], [-1.52, 2.11, 42.14], [-12.16, 5.18, 41.85], [-3.39, 5.07, 41.15], [-0.14, 3.73, 40.61], [-0.18, 0.97, 40.58], [-12.58, 2.33, 40.37], [-3.26, 0.93, 40.12], [-3.21, 3.68, 40.15], [-0.01, 5.1, 39.58], [-13.03, 5.03, 38.79], [-1.91, 2.31, 38.66], [-1.25, 5.12, 38.41], [-4.32, 2.3, 38.15], [-3.67, 5.1, 37.91], [-14.33, 2.37, 37.77], [-12.82, 2.32, 36.98], [-2.33, 0.97, 36.44], [-2.36, 3.73, 36.41], [-0.25, 5.09, 36.2], [-12.69, 3.68, 35.95], [-12.65, 0.93, 35.98], [-2.19, 2.34, 35.41], [-0.69, 2.27, 34.62], [-4.09, 5.07, 34.49], [-3.44, 2.37, 34.24], [-13.76, 5.06, 33.98], [-13.11, 2.35, 33.74], [-1.99, 5.13, 33.6], [-0.49, 5.07, 32.81], [-4.51, 3.73, 32.27], [-4.54, 0.97, 32.24], [-2.43, 2.33, 32.03], [-0.36, 0.93, 31.78], [-0.32, 3.68, 31.82], [-4.32, 5.12, 31.23], [-2.74, 5.12, 30.69], [-13.54, 2.33, 30.4], [-12.96, 5.03, 30.05], [-1.15, 2.57, 29.54], [-1.04, 4.98, 29.22], [-3.8, 2.23, 30.0], [-2.67, 2.4, 28.76], [-13.7, 2.72, 27.4], [-13.87, 5.36, 27.39], [-4.61, 5.27, 27.61], [-2.86, 3.9, 28.03], [-2.4, 0.97, 27.77], [-13.79, 3.98, 26.35], [-12.02, 4.16, 25.79], [-0.85, 1.38, 26.18], [-1.11, 3.93, 26.02], [-7.49, 2.18, 46.7], [-6.74, 0.19, 45.78], [-10.08, 3.11, 45.96], [-8.55, 2.67, 45.47], [-4.96, 1.14, 44.77], [-5.31, 4.02, 44.65], [-10.37, 5.01, 44.45], [-8.06, 4.13, 44.62], [-8.5, 1.28, 44.39], [-5.0, 2.57, 43.82], [-10.78, 2.78, 42.99], [-6.95, 4.84, 42.7], [-6.28, 2.45, 42.65], [-9.38, 5.24, 42.31], [-8.77, 2.11, 42.14], [-4.91, 5.18, 41.85], [-10.64, 5.07, 41.15], [-7.4, 3.73, 40.61], [-7.43, 0.97, 40.58], [-5.33, 2.33, 40.37], [-10.51, 0.93, 40.12], [-10.47, 3.68, 40.15], [-7.27, 5.1, 39.58], [-5.77, 5.03, 38.79], [-9.16, 2.31, 38.66], [-8.51, 5.12, 38.41], [-11.58, 2.3, 38.15], [-10.93, 5.1, 37.91], [-7.07, 2.37, 37.77], [-5.57, 2.32, 36.98], [-9.58, 0.97, 36.44], [-9.62, 3.73, 36.41], [-7.51, 5.09, 36.2], [-5.44, 3.68, 35.95], [-5.39, 0.93, 35.98], [-9.45, 2.34, 35.41], [-7.95, 2.27, 34.62], [-11.34, 5.07, 34.49], [-10.69, 2.37, 34.24], [-6.5, 5.06, 33.98], [-5.85, 2.35, 33.74], [-9.25, 5.13, 33.6], [-7.75, 5.07, 32.81], [-11.76, 3.73, 32.27], [-11.8, 0.97, 32.24], [-9.69, 2.33, 32.03], [-7.62, 0.93, 31.78], [-7.58, 3.68, 31.82], [-11.7, 5.08, 31.24], [-10.24, 5.02, 30.39], [-6.01, 2.27, 30.59], [-5.48, 5.32, 29.95], [-8.82, 1.96, 29.84], [-8.02, 5.13, 29.58], [-11.51, 2.26, 29.29], [-9.95, 2.23, 28.61], [-7.02, 0.76, 27.44], [-6.7, 3.31, 28.63], [-11.56, 5.05, 28.13], [-9.58, 3.78, 27.93], [-9.87, 0.93, 27.52], [-6.37, 2.36, 27.27], [-4.74, 2.08, 27.3], [-8.54, 4.84, 26.25], [-6.69, 3.51, 25.94]], "relaxed_positions_A": [[-9.54, 5.14, 7.07], [-4.99, 2.39, 7.06], [-8.6, 3.65, 7.87], [-5.92, 0.89, 7.87], [-7.41, 2.12, 7.88], [-7.12, 4.88, 7.88], [-5.33, 0.99, 9.67], [-9.18, 3.74, 9.67], [-6.98, 2.86, 11.01], [-7.54, 0.11, 11.01], [-6.03, 1.34, 11.4], [-8.48, 4.09, 11.4], [-5.19, 5.05, 12.21], [-9.33, 2.29, 12.21], [-6.91, 1.22, 13.32], [-7.6, 3.98, 13.32], [-6.07, 4.94, 14.14], [-8.44, 2.19, 14.14], [-5.11, 3.41, 14.52], [-9.4, 0.66, 14.52], [-7.72, 2.55, 15.87], [-6.8, 5.3, 15.87], [-9.4, 4.44, 17.21], [-5.11, 1.68, 17.21], [-8.44, 2.91, 17.6], [-6.07, 0.15, 17.6], [-7.6, 1.12, 18.41], [-6.91, 3.88, 18.41], [-9.33, 2.81, 19.53], [-5.19, 0.06, 19.54], [-8.48, 1.03, 20.29], [-6.03, 3.79, 20.4], [-7.56, 5.0, 20.71], [-6.98, 2.25, 20.73], [-5.48, 4.21, 22.18], [-9.27, 1.34, 22.02], [-7.42, 0.03, 24.15], [-7.21, 2.65, 23.49], [-6.08, 4.07, 24.04], [-8.71, 1.47, 23.78], [-4.62, 2.89, 24.45], [-9.92, 0.15, 24.6], [-4.7, 5.14, 7.07], [-0.15, 2.39, 7.06], [-3.76, 3.65, 7.87], [-1.08, 0.89, 7.87], [-2.57, 2.12, 7.88], [-2.28, 4.88, 7.88], [-0.5, 0.99, 9.67], [-4.35, 3.74, 9.67], [-2.14, 2.86, 11.01], [-2.7, 0.11, 11.01], [-1.19, 1.34, 11.4], [-3.64, 4.09, 11.4], [-0.35, 5.05, 12.21], [-4.49, 2.29, 12.21], [-2.07, 1.22, 13.32], [-2.77, 3.98, 13.32], [-1.23, 4.94, 14.14], [-3.61, 2.19, 14.14], [-0.27, 3.41, 14.52], [-4.56, 0.66, 14.52], [-2.88, 2.55, 15.87], [-1.96, 5.3, 15.87], [-4.56, 4.44, 17.21], [-0.27, 1.68, 17.21], [-3.61, 2.91, 17.6], [-1.23, 0.15, 17.6], [-2.77, 1.12, 18.41], [-2.07, 3.88, 18.41], [-4.5, 2.82, 19.55], [-0.36, 0.04, 19.52], [-3.63, 1.02, 20.31], [-1.16, 3.78, 20.4], [-2.69, 5.01, 20.73], [-2.17, 2.26, 20.73], [-0.56, 4.0, 22.18], [-4.35, 1.32, 22.09], [-2.55, 5.22, 23.81], [-2.13, 2.28, 24.15], [-1.19, 3.98, 24.04], [-3.81, 1.28, 23.87], [-14.06, 2.74, 24.61], [-4.88, 0.1, 24.88], [-14.38, 5.14, 7.07], [-9.82, 2.39, 7.06], [-13.44, 3.65, 7.87], [-10.76, 0.89, 7.87], [-12.24, 2.12, 7.88], [-11.96, 4.88, 7.88], [-10.17, 0.99, 9.67], [-14.02, 3.74, 9.67], [-11.81, 2.86, 11.01], [-12.37, 0.11, 11.01], [-10.87, 1.34, 11.4], [-13.32, 4.09, 11.4], [-10.02, 5.05, 12.21], [-14.17, 2.29, 12.21], [-11.75, 1.22, 13.32], [-12.44, 3.98, 13.32], [-10.91, 4.94, 14.14], [-13.28, 2.19, 14.14], [-9.95, 3.41, 14.52], [-14.24, 0.66, 14.52], [-12.55, 2.55, 15.87], [-11.63, 5.3, 15.87], [-14.24, 4.44, 17.21], [-9.95, 1.68, 17.21], [-13.28, 2.91, 17.6], [-10.91, 0.15, 17.6], [-12.44, 1.12, 18.41], [-11.75, 3.88, 18.41], [-14.18, 2.82, 19.51], [-10.03, 0.05, 19.53], [-13.29, 1.01, 20.24], [-10.83, 3.78, 20.43], [-12.39, 4.99, 20.68], [-11.84, 2.24, 20.73], [-10.22, 4.03, 22.16], [-14.16, 1.37, 21.93], [-12.25, 5.22, 23.28], [-11.71, 2.32, 23.63], [-10.99, 4.06, 24.08], [-13.29, 1.27, 23.56], [-9.43, 2.95, 24.78], [-14.42, 0.04, 24.59], [-0.24, 2.16, 46.69], [-14.0, 0.17, 45.77], [-2.82, 3.09, 45.95], [-1.29, 2.65, 45.46], [-12.22, 1.12, 44.76], [-12.57, 4.01, 44.64], [-3.12, 5.0, 44.44], [-0.8, 4.11, 44.61], [-1.24, 1.26, 44.38], [-12.26, 2.55, 43.81], [-3.53, 2.77, 42.98], [-14.21, 4.83, 42.69], [-13.54, 2.44, 42.64], [-2.12, 5.22, 42.3], [-1.52, 2.1, 42.13], [-12.17, 5.17, 41.84], [-3.39, 5.06, 41.14], [-0.15, 3.71, 40.59], [-0.18, 0.96, 40.57], [-12.59, 2.32, 40.36], [-3.26, 0.91, 40.11], [-3.21, 3.67, 40.14], [-0.01, 5.08, 39.57], [-13.03, 5.01, 38.78], [-1.91, 2.29, 38.65], [-1.26, 5.1, 38.4], [-4.33, 2.28, 38.14], [-3.67, 5.09, 37.9], [-14.33, 2.35, 37.76], [-12.83, 2.3, 36.97], [-2.33, 0.95, 36.43], [-2.36, 3.71, 36.4], [-0.25, 5.07, 36.19], [-12.7, 3.67, 35.94], [-12.65, 0.91, 35.97], [-2.19, 2.32, 35.4], [-0.7, 2.26, 34.61], [-4.09, 5.05, 34.48], [-3.44, 2.35, 34.23], [-13.76, 5.04, 33.97], [-13.11, 2.33, 33.73], [-2.0, 5.11, 33.59], [-0.5, 5.06, 32.8], [-4.51, 3.71, 32.26], [-4.54, 0.96, 32.23], [-2.44, 2.32, 32.02], [-0.36, 0.91, 31.77], [-0.32, 3.67, 31.8], [-4.31, 5.1, 31.22], [-2.73, 5.11, 30.68], [-13.54, 2.29, 30.39], [-12.96, 5.05, 30.04], [-1.14, 2.55, 29.5], [-1.04, 4.96, 29.19], [-3.79, 2.23, 29.99], [-2.68, 2.39, 28.73], [-13.67, 2.79, 27.41], [-13.88, 5.39, 27.37], [-4.61, 5.27, 27.53], [-2.87, 3.89, 28.01], [-2.41, 0.96, 27.74], [-13.8, 4.03, 26.33], [-12.03, 4.17, 25.76], [-0.83, 1.42, 26.2], [-1.11, 3.93, 26.02], [-7.5, 2.16, 46.69], [-6.74, 0.17, 45.77], [-10.08, 3.09, 45.95], [-8.55, 2.65, 45.46], [-4.97, 1.12, 44.76], [-5.31, 4.01, 44.64], [-10.37, 5.0, 44.44], [-8.06, 4.11, 44.61], [-8.5, 1.26, 44.38], [-5.0, 2.55, 43.81], [-10.79, 2.77, 42.98], [-6.96, 4.83, 42.69], [-6.28, 2.44, 42.64], [-9.38, 5.22, 42.3], [-8.77, 2.1, 42.13], [-4.91, 5.17, 41.84], [-10.64, 5.06, 41.14], [-7.4, 3.71, 40.59], [-7.44, 0.96, 40.57], [-5.33, 2.32, 40.36], [-10.51, 0.91, 40.11], [-10.47, 3.67, 40.14], [-7.27, 5.08, 39.57], [-5.77, 5.01, 38.78], [-9.16, 2.29, 38.65], [-8.51, 5.1, 38.4], [-11.58, 2.28, 38.14], [-10.93, 5.09, 37.9], [-7.07, 2.35, 37.76], [-5.57, 2.3, 36.97], [-9.58, 0.95, 36.43], [-9.62, 3.71, 36.4], [-7.51, 5.07, 36.19], [-5.44, 3.67, 35.94], [-5.4, 0.91, 35.97], [-9.45, 2.32, 35.4], [-7.95, 2.26, 34.61], [-11.35, 5.05, 34.48], [-10.7, 2.35, 34.23], [-6.51, 5.04, 33.97], [-5.85, 2.33, 33.73], [-9.25, 5.11, 33.59], [-7.75, 5.06, 32.8], [-11.77, 3.71, 32.26], [-11.8, 0.96, 32.23], [-9.69, 2.32, 32.02], [-7.62, 0.91, 31.77], [-7.58, 3.67, 31.8], [-11.71, 5.07, 31.23], [-10.25, 5.0, 30.38], [-5.99, 2.24, 30.59], [-5.47, 5.31, 29.94], [-8.83, 1.88, 29.84], [-8.02, 5.08, 29.6], [-11.49, 2.45, 29.3], [-9.95, 2.16, 28.61], [-7.07, 0.78, 27.41], [-6.69, 3.29, 28.66], [-11.56, 4.78, 28.16], [-9.5, 3.65, 27.87], [-9.98, 0.8, 27.57], [-6.38, 2.37, 27.27], [-4.76, 2.06, 27.31], [-8.56, 4.86, 26.24], [-6.67, 3.54, 25.95]], "largest_force_eV_per_A": 0.068}, "notes_on_the_results": {"warnings": ["Ca₃V₂O₈'s bare levels, and so the dipole, are those of its partly filled plane, and may be far from a real surface's. So may the line-up, where the crystals hardly bond.", "The joined cell has rearranged, moving an atom of O in Ta₂O₅ by 1.4 Å and an atom of O in Ca₃V₂O₈ by 2.0 Å, and another search could end elsewhere."]}, "run_times": ["structure search with the learned potential PET-MAD and D3 (256 atoms): 754 s on 16 vCPUs (Intel Xeon).", "r²SCAN+rVV10 potentials and edges of a bulk crystal in our DFT code, 2 runs (13 to 14 atoms): 6 to 9 s each on 16 vCPUs (AMD EPYC, Intel Xeon).", "HSE06 band edges of a bulk crystal in our DFT code, 2 runs (13 to 14 atoms): 10 s each on 16 vCPUs (AMD EPYC).", "r²SCAN+rVV10 relaxation of a slab in our DFT code, 3 runs (126 to 256 atoms): 102 to 3,954 s each on 16 vCPUs (AMD EPYC, Intel Xeon).", "r²SCAN+rVV10 single point of a slab in our DFT code, 3 runs (126 to 256 atoms): 52 to 804 s each on 16 vCPUs (AMD EPYC, Intel Xeon)."]}